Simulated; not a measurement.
{"formula": "Mg2Rh3", "space_group": "C2/m", "property": "Bader charges", "method": {"name": "r²SCAN, with Bader's analysis of the density", "program": "our DFT code", "known_error": "In our tests on over 100 crystals, our DFT code's and VASP's mean charges of an element differed by 0.01 e in the median, and by about 0.3 e at most, in perchlorates, where our DFT code's match a calculation with all the electrons."}, "notes": ["Sites are numbered by element in the order of the structure's list, and are given only where an element's atoms differ by 0.05 e or more.", "A Bader charge is not an oxidation state: in a salt it's usually smaller, and in an alloy it also counts how the atoms share the space.", "Our own script averages the atoms' charges, and gives any maximum of the density on a bond between two like atoms of a non-metal or metalloid to those atoms.", "Electrons between the atoms, as in an electride, count as an atom's unless the density has a maximum there."], "values": {"mean_charges_e": {"Mg": 1.54, "Rh": -1.03}, "charges_of_unlike_sites_e": {"Mg1": 1.55, "Mg2": 1.6, "Mg3": 1.61, "Mg4": 1.36, "Mg5": 1.59, "Rh1": -0.89, "Rh2": -1.35, "Rh3": -0.79, "Rh4": -0.8, "Rh5": -1.09, "Rh6": -1.07}, "mean_basin_volumes_Å3": {"Mg": 6.6, "Rh": 22.2}}, "structure": {"cell": {"a": 18.556, "b": 5.105, "c": 8.472, "beta": 97.02}, "sites": [["Mg", "4i", 0.0215, 0, 0.6826], ["Mg", "4i", 0.2792, 0, 0.5841], ["Mg", "4i", 0.29, 0, 0.9434], ["Mg", "4i", 0.4218, 0, 0.5009], ["Mg", "4i", 0.4444, 0, 0.1139], ["Rh", "2a", 0, 0, 0], ["Rh", "4i", 0.1302, 0, 0.4714], ["Rh", "4i", 0.1361, 0, 0.9694], ["Rh", "4i", 0.2157, 0, 0.2431], ["Rh", "8j", 0.0907, 0.2642, 0.2044], ["Rh", "8j", 0.1684, 0.2509, 0.7311]], "relaxed_in": "r²SCAN", "starting_structure": "a guess, made by putting other elements into another crystal's structure, and relaxing or resizing it with learned potentials"}, "ground_state": {"method": "r²SCAN", "program": "our DFT code", "energy_above_hull_meV_per_atom": 34, "magnetic_order": "none"}, "run_times": {"this_property": ["Our DFT code, r²SCAN single point with Bader charges (25 atoms, 240 k-points): 69 s on 16 vCPUs (Intel Xeon)."]}}